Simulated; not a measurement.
{"property": "segregation of a dopant, solute or vacancy to a planar fault", "host": "Ru", "host_structure": "hcp", "fault": "top of the slip by 1/3[-1 2 -1 0] on (1 0 -1 0)", "guest": "In on a site of Ru", "series": ["Guests on sites of Ru at the top of the slip by 1/3[-1 2 -1 0] on (1 0 -1 0) in hcp Ru"], "definition": "A segregation energy is that of the cell with the guest at a site, less that with it at the reference, 10.2 Å from the fault's middle. A negative one means that the fault binds the guest. The crystal has slipped by 0.40 of the vector, where its energy is highest, so a negative one lowers the barrier to slip.", "method": "r²SCAN, with plane waves and PAW, in a fixed periodic cell of 144 sites, in which the faults lie 21 Å apart and the guest 10.1 Å from its images. The learned potential PET-MAD, which knows no charge, relaxed 15 starts, with the guest or its neighbours pushed off each site. r²SCAN relaxed every atom, from each ideal site, keeping each start's symmetry, with each atomic plane's centre held sideways. The plane waves faded out smoothly about a cutoff of 450 eV, with Gaussian smearing of 0.2 eV, and energies are taken to zero width. It was relaxed on 4×4×1 k-points, and its energy is on 6×6×2. The DFT code's search for lower electronic states ran on each final structure, on the coarser mesh, and included magnetic ones. PBEsol and RPBE repeated the main sites as single points on r²SCAN's structures, at 360 and 360 eV. The structures were scaled by 0.996 for PBEsol and 1.011 for RPBE, which brings the pure host to that functional's own volume. There is no spin–orbit coupling, and no vibration or temperature. Neighbours are listed out to 3.22 Å, or to 1.22 times the nearest one's distance if that is more.", "known_errors": "These segregation energies haven't been checked against measurements. Wider or longer cells, or denser k-meshes, moved the energies of ten substitutional solutes in nonmagnetic elemental metals by 0.005 eV (5%) on average, and at most by 0.02. Larger cells weren't tried in compounds. A search with three times the starts and no symmetry changed one of 13 cases drawn at random, none of them an interstitial, by over 0.01 eV. That was Ni in TiN, by 0.06, which can leave its site in several directions. A metal's expansion is an estimate, corrected by the finer mesh's stress and a guessed stiffness, and can differ by 0.05 Å from its relaxed structure's.", "segregation_energy_on_the_site_nearest_the_fault's_middle_eV": {"r2SCAN": -0.744, "PBEsol": -0.755, "RPBE": -0.716}, "agreement": "The methods agree on the sign. They span 0.039, or 5% of their mean size.", "sites": [{"height_ang": -0.83, "segregation_energy_eV": {"r2SCAN": -0.744, "PBEsol": -0.755, "RPBE": -0.716}, "r2SCAN": {"without_the_guest": {"neighbours_ang": "1 Ru at 2.570, 4 Ru at 2.678, 2 Ru at 2.704, 2 Ru at 2.724, 2 Ru at 2.911, 2 Ru at 3.152", "bader_charge_e": 0.0}, "neighbours_ang": "1 Ru at 2.600, 2 Ru at 2.755, 2 Ru at 2.761, 1 Ru at 2.783, 1 Ru at 2.792, 1 Ru at 2.815, 1 Ru at 2.824, 2 Ru at 2.946, 2 Ru at 3.161", "move_off_the_site_ang": 0.05, "bader_charge_e": 0.58, "segregation_on_the_coarser_mesh_eV": -0.75}}, {"height_ang": -1.73, "segregation_energy_eV": {"r2SCAN": -0.689, "PBEsol": -0.701, "RPBE": -0.652}, "r2SCAN": {"without_the_guest": {"neighbours_ang": "1 Ru at 2.570, 2 Ru at 2.589, 2 Ru at 2.639, 4 Ru at 2.678, 2 Ru at 2.704", "bader_charge_e": 0.0}, "neighbours_ang": "1 Ru at 2.615, 2 Ru at 2.707, 1 Ru at 2.732, 2 Ru at 2.756, 2 Ru at 2.774, 1 Ru at 2.785, 2 Ru at 2.796", "move_off_the_site_ang": 0.08, "bader_charge_e": 0.53, "segregation_on_the_coarser_mesh_eV": -0.704}}, {"height_ang": -3.2, "segregation_energy_eV": {"r2SCAN": -0.039}, "r2SCAN": {"without_the_guest": {"neighbours_ang": "2 Ru at 2.589, 4 Ru at 2.647, 2 Ru at 2.704, 4 Ru at 2.725", "bader_charge_e": 0.01}, "neighbours_ang": "2 Ru at 2.700, 4 Ru at 2.716, 1 Ru at 2.768, 2 Ru at 2.775, 2 Ru at 2.781, 1 Ru at 2.790", "move_off_the_site_ang": 0.01, "bader_charge_e": 0.6, "segregation_on_the_coarser_mesh_eV": -0.088}}, {"height_ang": -8.68, "segregation_energy_eV": {"r2SCAN": 0.019}, "r2SCAN": {"without_the_guest": {"neighbours_ang": "6 Ru at 2.642, 2 Ru at 2.696, 4 Ru at 2.704", "bader_charge_e": 0.0}, "neighbours_ang": "6 Ru at 2.720, 6 Ru at 2.767", "move_off_the_site_ang": 0.01, "bader_charge_e": 0.58, "segregation_on_the_coarser_mesh_eV": 0.009}}, {"height_ang": 10.25, "role": "the reference", "stands_at_eV": 0.0, "r2SCAN": {"without_the_guest": {"neighbours_ang": "6 Ru at 2.642, 6 Ru at 2.705", "bader_charge_e": 0.0}, "neighbours_ang": "4 Ru at 2.717, 2 Ru at 2.722, 4 Ru at 2.769, 2 Ru at 2.776", "move_off_the_site_ang": 0.01, "bader_charge_e": 0.58}}], "relaxation_volume_at_the_reference_from_the_cell's_pressure_r2SCAN_ang3": 5.9, "clean_fault_r2SCAN": {"energy_mJ_per_m2": 1213, "expansion_along_the_normal_ang": 0.19, "volume_for_each_site_ang3": 13.62}, "perfect_crystal_r2SCAN": {"space_group": "P6_3/mmc (194)", "unstrained_cell_to_which_the_indices_refer": {"a_ang": 2.704, "b_ang": 2.704, "c_ang": 4.263, "alpha": 90.0, "beta": 90.0, "gamma": 120.0}, "bulk_modulus_at_fixed_shape_and_sites_GPa": 338}, "structures_r2SCAN": {"about": "The atoms are those nearest the guest, in Å from it, with z along the fault's normal.", "cell_ang": [[5.409, -8.525, 0.0], [5.409, 8.525, 0.0], [0.27, 0.0, 21.272]], "at_a_height_of_-0.83_ang": ["In 0.000 0.000 0.000", "Ru 0.268 0.000 2.586", "Ru 1.351 2.200 -0.963", "Ru 1.351 -2.200 -0.963", "Ru -1.362 2.200 -0.965", "Ru -1.362 -2.200 -0.965", "Ru 2.783 0.000 -0.019", "Ru -2.792 0.000 -0.029", "Ru -1.374 0.000 -2.458", "Ru 1.367 0.000 -2.472", "Ru -1.105 2.201 1.617", "Ru -1.105 -2.201 1.617", "Ru 1.636 2.160 1.629", "Ru 1.636 -2.160 1.629", "Ru -2.417 0.000 2.516", "Ru -0.004 2.125 -3.216", "Ru -0.004 -2.125 -3.216", "Ru 2.961 0.000 2.528", "Ru -0.006 4.270 -0.043", "Ru -0.006 -4.270 -0.043", "Ru 0.267 2.150 3.982", "Ru 0.267 -2.150 3.982", "Ru -3.783 -2.109 1.623", "Ru -3.783 2.109 1.623", "Ru -4.058 -2.139 -0.942", "Ru -4.058 2.139 -0.942", "Ru 2.701 2.132 -3.224", "Ru 2.701 -2.132 -3.224", "Ru 4.050 0.000 -2.421", "Ru -2.710 -2.131 -3.223"], "at_the_reference": ["In 0.000 0.000 0.000", "Ru 1.378 -2.198 0.805", "Ru 1.378 2.198 0.805", "Ru -1.379 -2.198 0.805", "Ru -1.379 2.198 0.805", "Ru 0.000 -2.206 -1.595", "Ru 0.000 2.206 -1.595", "Ru -1.387 0.000 -2.395", "Ru 1.387 0.000 -2.396", "Ru 2.769 0.000 0.001", "Ru -2.770 0.000 0.001", "Ru 1.378 0.000 2.409", "Ru -1.379 0.000 2.410", "Ru 2.700 -2.136 -1.558", "Ru 2.700 2.136 -1.558", "Ru -2.700 -2.136 -1.558", "Ru -2.700 2.136 -1.558", "Ru 0.000 -2.131 3.130", "Ru 0.000 2.131 3.130", "Ru 0.000 4.258 0.008", "Ru 0.000 -4.258 0.008", "Ru -1.355 -2.141 -3.902", "Ru -1.355 2.141 -3.902", "Ru 1.354 -2.141 -3.902", "Ru 1.354 2.141 -3.902", "Ru 4.060 -2.140 0.784", "Ru 4.060 2.140 0.784", "Ru -2.705 -2.137 3.144", "Ru -2.705 2.137 3.144", "Ru 2.705 -2.137 3.144"]}, "run_times": ["r²SCAN relaxation of the perfect crystal, in the DFT code (2 atoms): 19 s on 8 vCPUs (AMD EPYC).", "r²SCAN single points of the perfect crystal, in the DFT code (18 atoms): 277 s on 8 vCPUs (AMD EPYC).", "r²SCAN relaxations and single points along a slip, in the DFT code (18 atoms): 1,127 s on 16 vCPUs (AMD EPYC).", "a search of a guest's sites and forms on the learned potential PET-MAD (144 atoms): 101 s on 16 vCPUs (AMD EPYC).", "r²SCAN runs of the wide cell without a guest, in the DFT code, 2 runs (144 atoms): 227 to 1,258 s each on 16 vCPUs (AMD EPYC, Intel Xeon).", "r²SCAN relaxation and single point of a guest at one site, in the DFT code, 5 runs (144 atoms): 3,645 to 6,935 s each on 16 vCPUs (AMD EPYC, Intel Xeon).", "PBEsol search for the perfect crystal's volume, in the DFT code (2 atoms): 7 s on 8 vCPUs (AMD EPYC).", "PBEsol single points on r²SCAN's structures, in the DFT code, 3 runs (144 atoms): 827 to 984 s each on 16 vCPUs (AMD EPYC).", "RPBE search for the perfect crystal's volume, in the DFT code (2 atoms): 9 s on 8 vCPUs (AMD EPYC).", "RPBE single points on r²SCAN's structures, in the DFT code, 3 runs (144 atoms): 750 to 997 s each on 16 vCPUs (AMD EPYC)."]}